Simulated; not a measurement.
{"series": "Adsorption of NH2 on metals with adsorbed O", "what_changes": "the metal, with its usual cover of O", "about": "These values are gathered from the members' own records, and the series may have further members that aren't given here. A pair of members is compared in the methods that have both. The methods disagree on it if two put it in opposite orders, each by more than any stated margin, and it's otherwise too close to tell if one is within that margin. Signs are counted likewise. A percentage is null where the mean size is within the margin. Agreement between methods doesn't show that they're right.", "quantities": [{"quantity": "adsorption energy, in eV", "methods_and_checks": ["Plane-wave PAW DFT, with one adsorbate in a periodic slab's cell. A learned potential proposed the poses, r²SCAN+rVV10 relaxed the best, and the other functionals took its lowest structure, which they relaxed again on metals and left as it was elsewhere, so another form may be lower in them. Each value is for the lowest structure found in which the adsorbate stays whole, counted from the clean slab and the free adsorbate, and is negative for binding. A member that reacted in every start, or in effect in its lowest structure, is missing. Reactions weren't searched for and no barrier was calculated, so a member with no remark on a lower product may be only metastable too. Members can also differ in their cell, as each one's coverage shows, and unlike surfaces in their slab's thickness and in how fully they're ended."], "members": [{"member": "Mo(110), with half a layer of O in threefold hollows (2×1)", "note": "0.9 per nm²; N bonded to the surface's Mo at 2.17 Å; its class is unchecked against measurements", "r²SCAN+rVV10": -3.53, "rev-vdW-DF2": -3.56, "vdW-DF2": -3.0, "RPBE": -2.85}, {"member": "Ru(0001), with a quarter layer of O in hcp hollows (2×2)", "note": "1.0 per nm²; N bonded to the surface's Ru at 2.07 Å; its class is unchecked against measurements", "r²SCAN+rVV10": -3.06, "rev-vdW-DF2": -3.14, "vdW-DF2": -2.53, "RPBE": -2.41}, {"member": "W(110), with half a layer of O in threefold hollows (2×1)", "note": "0.9 per nm²; N bonded to the surface's W at 2.12 Å; its class is unchecked against measurements", "r²SCAN+rVV10": -3.69, "rev-vdW-DF2": -3.73, "vdW-DF2": -3.12, "RPBE": -3.07}, {"member": "Ir(111), with a quarter layer of O in fcc hollows (2×2)", "note": "1.0 per nm²; N bonded to the surface's Ir at 2.05 Å; its class is unchecked against measurements", "r²SCAN+rVV10": -2.77, "rev-vdW-DF2": -2.82, "vdW-DF2": -2.19, "RPBE": -2.11}, {"member": "Pt(111), with a quarter layer of O in fcc hollows (2×2)", "note": "0.9 per nm²; N bonded to the surface's Pt at 2.05 Å; its class is unchecked against measurements", "r²SCAN+rVV10": -2.3, "rev-vdW-DF2": -2.35, "vdW-DF2": -2.03, "RPBE": -1.7}], "agreement": {"margin": 0.05, "all methods": {"on_each_member's_sign": {"agree": 5, "disagree": 0}, "on_each_pair's_order": {"agree": 10, "disagree": 0}}, "rev-vdW-DF2 against r²SCAN+rVV10": {"on_each_member's_sign": {"agree": 5, "disagree": 0}, "on_each_pair's_order": {"agree": 10, "disagree": 0}, "mean_difference": -0.05, "mean_absolute_difference_as_percent_of_the_mean_size": 1.6, "mean_absolute_difference_in_changes_between_members_as_percent_of_their_mean_size": 3.1}, "vdW-DF2 against r²SCAN+rVV10": {"on_each_member's_sign": {"agree": 5, "disagree": 0}, "on_each_pair's_order": {"agree": 10, "disagree": 0}, "mean_difference": 0.496, "mean_absolute_difference_as_percent_of_the_mean_size": 16.2, "mean_absolute_difference_in_changes_between_members_as_percent_of_their_mean_size": 18.6}, "RPBE against r²SCAN+rVV10": {"on_each_member's_sign": {"agree": 5, "disagree": 0}, "on_each_pair's_order": {"agree": 10, "disagree": 0}, "mean_difference": 0.642, "mean_absolute_difference_as_percent_of_the_mean_size": 20.9, "mean_absolute_difference_in_changes_between_members_as_percent_of_their_mean_size": 5.6}}}]}